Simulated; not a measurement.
{"material": "P4₂/mnm SnO₂(100) on F-43m InSb(110)", "family": "junctions of semiconductors and insulators", "design": {"substrate": "InSb", "film": "SnO2", "fit": 1}, "method": "One abrupt interface between two stoichiometric slabs in vacuum, at 0 K, with the film strained to the substrate. Indices are on the axes of each space group's standard setting. Each crystal was relaxed beforehand in r²SCAN+rVV10 in VASP. The learned potential PET-MAD ranked its faces and endings, and with D3 chose the arrangement, and but for magnetic metals and some other magnets set the film's thinning and inner displacements and each slab's far face, which DFT holds as they are. r²SCAN+rVV10 in our DFT code (PAW, 480 eV, dipole correction) relaxed up to 6 Å on each side of the interface, and the same atoms of each slab alone, for up to three pairs of endings. The values are those of the pair with the highest work of separation less the cost of its two cuts, which is the potential's less what the bare slabs gain in DFT. Band edges are those of the unstrained bulk crystals in HSE06, plus any spin–orbit shift from r²SCAN in VASP, lined up by the atoms' potentials in each slab's middle, and followed to the interface along any field there.", "check_against_measurements": {"summary": "The valence offsets were compared with published measurements on 103 pairs, whatever face was measured, and the conduction offsets on 40, many of them derived from measured gaps. They were 0.91 and 0.93 eV off (root mean square). Half of the valence offsets were within 0.38 eV, but 19 missed by over 1 eV, and the worst by 3.9 eV. Sorted afterwards, those with a face that is said to be made neutral by a partly filled plane, or with a warning of a field, did no better than predicting no change, and those with a gap of over 6 eV were about 1.2 eV off. The work and the dipole are unchecked. About a fifth of the library was added after this comparison: most of its magnets, ordered alloys and semimetals, every crystal of over 24 atoms, and those with Pr, Nd or a noble gas.", "properties": {"valence offset": {"bar": "missed, with a mean error in a change of 0.92 eV, against a bar of 0.35 and 1.76 for predicting no change", "least_change_taken_as_resolved": "0.95 eV"}, "conduction offset": {"bar": "missed, with a mean error in a change of 0.70 eV, against a bar of 0.35 and 1.42 for predicting no change", "least_change_taken_as_resolved": "0.95 eV"}}}, "known_limit": "Our DFT code often warns that a k-mesh, which is shifted off Γ, lacks the crystal's symmetry. For 107 bulk crystals with that warning, the HSE06 gaps were within 0.1 eV of VASP's. Its effect on the slabs is untested.", "warnings": ["Nothing tests how far the two crystals would react in time, or whether this interface could be grown. Other faces, endings or oxygen contents can give very different values."], "caution": "Some of these results are doubtful; see the notes after them.", "substrate": {"formula": "InSb", "space_group": "F-43m", "lattice_lengths_A": [6.528, 6.528, 6.528], "face": "(110)", "cells_in_the_ending": 1, "outer_planes_before_relaxing": "InSb, InSb at 2.3 Å", "on_the_relaxed_bare_face": "each element's outermost atom lies at a depth of 0.0 Å for Sb and 0.8 Å for In", "hse06_gap_eV": 0.09, "r2scan_rvv10_gap_without_spin_orbit_coupling_eV": 0.09, "spin_orbit_coupling_included": true, "bare_ionisation_energy_eV": 4.6, "bare_electron_affinity_eV": 4.51}, "film": {"formula": "SnO2", "space_group": "P4_2/mnm", "lattice_lengths_A": [4.752, 4.752, 3.205], "face": "(100)", "cells_in_the_ending": 1, "outer_planes_before_relaxing": "O, Sn at 0.9 Å, O at 1.8 Å, O at 2.4 Å", "on_the_relaxed_bare_face": "each element's outermost atom lies at a depth of 0.0 Å for O and 1.0 Å for Sn", "note": "The lattice lengths are the unstrained crystal's, and the bare levels the strained film's.", "hse06_gap_eV": 2.85, "r2scan_rvv10_gap_without_spin_orbit_coupling_eV": 1.75, "spin_orbit_coupling_included": true, "bare_ionisation_energy_eV": 9.13, "bare_electron_affinity_eV": 6.28}, "fit": "2 cells of SnO₂(100) on 1 of InSb(110), with [010] along [1-10], in 30.1 Å² and 68 atoms; the film is strained by +1.8% and −2.9% in the plane and +0.9% along its normal", "values": {"valence_offset_eV": -3.1, "conduction_offset_eV": -0.34, "work_of_separation_J_per_m2": 0.94, "shortest_distance_across_A": 2.16, "interface_dipole_eV": 1.44, "alignment": "a broken gap (type III), with the lower conduction edge in SnO₂ and the higher valence edge in InSb"}, "standard_errors": {"valence_offset_eV": 0.2, "conduction_offset_eV": 0.2, "interface_dipole_eV": 0.2}, "definitions": {"valence_offset_eV": "The film's valence edge less the substrate's.", "conduction_offset_eV": "The film's conduction edge less the substrate's.", "work_of_separation_J_per_m2": "The energy to part the interface into two relaxed slabs, with the film still strained.", "shortest_distance_across_A": "The shortest distance between an atom of the substrate and one of the film.", "interface_dipole_eV": "How far joining raises the film's levels against the substrate's, from where a common vacuum level puts them.", "standard_errors": "Rough allowances for tied endings, a field in a slab, charge in r²SCAN's bands or a semimetal's gap on the k-mesh. They aren't statistical, and leave out the method's own error."}, "search": ["the learned potential PET-MAD, with D3's dispersion, relaxed 32 placings, and has a work of separation of 0.88 J/m² for this one", "InSb ends, before relaxing and in one cell of its face, in InSb, InSb at 2.3 Å", "SnO₂ ends, before relaxing and in one cell of its face, in O, Sn at 0.9 Å, O at 1.8 Å, O at 2.4 Å"], "other_endings": [], "bonding": "shortest distance across 2.16 Å (O–In, the film's atom first); contacts within 1.17 times their covalent radii and 0.7 Å of both atoms' shortest: O–In 3.3 per nm² at 2.16 Å, Sn–Sb 3.3 per nm² at 2.97 Å", "structure": {"cell_A": [[4.616, 0.0, 0.0], [0.0, 6.528, 0.0], [0.0, 0.0, 56.0]], "symbols": "In Sb In Sb In Sb In Sb In Sb In Sb In Sb In Sb In Sb In Sb O Sn O O Sn O O Sn O O Sn O O Sn O O Sn O O Sn O O Sn O O Sn O O Sn O O Sn O O Sn O O Sn O O Sn O O Sn O O Sn O", "substrate_atoms": 20, "positions_from_the_learned_potential_A": [[2.3, 3.73, 8.03], [0.0, 5.1, 7.21], [0.01, 6.47, 9.71], [2.31, 1.58, 9.81], [2.31, 3.26, 12.08], [0.0, 4.9, 12.08], [0.0, 0.0, 14.39], [2.31, 1.63, 14.39], [2.31, 3.26, 16.7], [0.0, 4.9, 16.7], [0.0, 0.0, 19.0], [2.31, 1.63, 19.0], [2.31, 3.26, 21.31], [0.0, 4.9, 21.31], [0.0, 0.0, 23.62], [2.31, 1.63, 23.62], [2.23, 3.23, 25.98], [4.56, 4.81, 25.83], [0.11, 0.17, 27.86], [2.42, 1.66, 28.24], [2.66, 1.63, 48.79], [3.27, 3.26, 47.78], [4.36, 1.63, 46.91], [1.98, 3.26, 46.22], [1.03, 1.63, 45.35], [0.11, 3.26, 44.44], [2.42, 1.63, 43.86], [3.33, 3.26, 42.95], [4.21, 1.63, 42.02], [1.9, 3.26, 41.5], [1.02, 1.63, 40.56], [0.14, 3.25, 39.62], [2.44, 1.62, 39.1], [3.33, 3.26, 38.16], [4.21, 1.63, 37.22], [1.9, 3.26, 36.7], [1.02, 1.63, 35.76], [0.12, 3.25, 34.84], [2.41, 1.62, 34.24], [3.34, 3.25, 33.38], [4.28, 1.62, 32.41], [2.04, 3.27, 31.83], [1.03, 1.67, 30.87], [0.22, 3.35, 29.99], [2.66, 4.89, 48.79], [3.27, 6.52, 47.78], [4.36, 4.89, 46.91], [1.98, 6.52, 46.22], [1.03, 4.89, 45.35], [0.11, 6.52, 44.44], [2.42, 4.89, 43.86], [3.33, 6.52, 42.95], [4.21, 4.89, 42.02], [1.9, 6.53, 41.5], [1.02, 4.89, 40.56], [0.14, 6.52, 39.62], [2.44, 4.89, 39.1], [3.33, 6.52, 38.16], [4.21, 4.89, 37.22], [1.9, 6.53, 36.7], [1.02, 4.89, 35.76], [0.12, 0.0, 34.83], [2.4, 4.89, 34.25], [3.33, 0.01, 33.36], [4.27, 4.9, 32.54], [2.02, 6.5, 31.77], [0.95, 4.86, 31.05], [0.19, 6.41, 29.98]], "relaxed_positions_A": [[2.3, 3.73, 8.03], [0.0, 5.1, 7.21], [0.01, 6.47, 9.71], [2.31, 1.58, 9.81], [2.31, 3.26, 12.08], [0.0, 4.9, 12.08], [0.0, 0.0, 14.39], [2.31, 1.63, 14.39], [2.31, 3.26, 16.7], [0.0, 4.9, 16.7], [0.0, 0.0, 19.0], [2.31, 1.63, 19.0], [2.31, 3.26, 21.31], [0.0, 4.9, 21.31], [0.0, 0.0, 23.62], [2.31, 1.63, 23.62], [2.25, 3.26, 25.94], [4.56, 4.83, 25.86], [0.11, 0.19, 27.87], [2.42, 1.7, 28.25], [2.67, 1.62, 48.79], [3.27, 3.26, 47.77], [4.36, 1.63, 46.91], [1.98, 3.26, 46.22], [1.03, 1.62, 45.34], [0.12, 3.26, 44.44], [2.43, 1.62, 43.86], [3.33, 3.26, 42.95], [4.21, 1.63, 42.01], [1.9, 3.26, 41.5], [1.02, 1.62, 40.56], [0.14, 3.25, 39.62], [2.45, 1.62, 39.09], [3.33, 3.26, 38.16], [4.21, 1.63, 37.22], [1.9, 3.26, 36.7], [1.02, 1.62, 35.76], [0.12, 3.25, 34.85], [2.42, 1.62, 34.26], [3.35, 3.24, 33.38], [4.3, 1.62, 32.43], [2.04, 3.27, 31.84], [1.03, 1.66, 30.87], [0.19, 3.34, 30.02], [2.67, 4.89, 48.79], [3.27, 6.52, 47.77], [4.36, 4.89, 46.91], [1.98, 6.52, 46.22], [1.03, 4.89, 45.34], [0.12, 6.52, 44.44], [2.43, 4.89, 43.86], [3.33, 6.52, 42.95], [4.21, 4.89, 42.01], [1.9, 6.52, 41.5], [1.02, 4.89, 40.56], [0.14, 6.51, 39.62], [2.45, 4.88, 39.09], [3.33, 6.52, 38.16], [4.21, 4.89, 37.22], [1.9, 6.52, 36.7], [1.02, 4.89, 35.76], [0.11, 0.0, 34.85], [2.41, 4.89, 34.27], [3.33, 0.0, 33.36], [4.29, 4.9, 32.56], [2.03, 6.5, 31.78], [0.95, 4.86, 31.05], [0.18, 6.41, 30.0]], "largest_force_eV_per_A": 0.049}, "notes_on_the_results": {"warnings": ["r²SCAN inverts InSb's bands, at least with spin–orbit coupling, so its shifts are those of its p and s levels at Γ, which were told apart once beforehand. Its edges are less sure for that.", "In r²SCAN's narrower gaps the two crystals' bands overlap, so charge that passes between them may make the offsets too small."]}, "run_times": ["structure search with the learned potential PET-MAD and D3 (68 atoms): 143 s on 16 vCPUs (AMD EPYC).", "r²SCAN+rVV10 potentials and edges of a bulk crystal in our DFT code, 2 runs (2 to 6 atoms): 5 to 6 s each on 16 vCPUs (AMD EPYC, Intel Xeon).", "HSE06 band edges of a bulk crystal in our DFT code, 2 runs (2 to 6 atoms): 5 to 6 s each on 16 vCPUs (AMD EPYC).", "r²SCAN+rVV10 relaxation of a slab in our DFT code, 3 runs (20 to 68 atoms): 50 to 182 s each on 16 vCPUs (AMD EPYC).", "r²SCAN+rVV10 single point of a slab in our DFT code, 3 runs (20 to 68 atoms): 17 to 92 s each on 16 vCPUs (AMD EPYC)."]}